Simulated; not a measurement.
{"series": "Adsorption of HNMe2 on monoclinic ZrO₂(-111)", "what_changes": "how the surface is ended", "about": "These values are gathered from the members' own records, and the series may have further members that aren't given here. A pair of members is compared in the methods that have both. The methods disagree on it if two put it in opposite orders, each by more than any stated margin, and it's otherwise too close to tell if one is within that margin. Signs are counted likewise. A percentage is null where the mean size is within the margin. Agreement between methods doesn't show that they're right.", "quantities": [{"quantity": "adsorption energy, in eV", "methods_and_checks": ["Plane-wave PAW DFT, with one adsorbate in a periodic slab's cell. A learned potential proposed the poses, r²SCAN+rVV10 relaxed the best, and the other functionals took its lowest structure, which they relaxed again on metals and left as it was elsewhere, so another form may be lower in them. Each value is for the lowest structure found in which the adsorbate stays whole, counted from the clean slab and the free adsorbate, and is negative for binding. A member that reacted in every start, or in effect in its lowest structure, is missing. Reactions weren't searched for and no barrier was calculated, so a member with no remark on a lower product may be only metastable too. Members can also differ in their cell, as each one's coverage shows, and unlike surfaces in their slab's thickness and in how fully they're ended."], "members": [{"member": "bare monoclinic ZrO₂(-111)", "note": "0.8 per nm²; N bonded to the surface's Zr at 2.40 Å", "r²SCAN+rVV10": -1.57, "rev-vdW-DF2": -1.42, "RPBE-D3": -1.39, "HSE06-D3": -1.58, "ωB97M-V": -1.63}, {"member": "fluorinated monoclinic ZrO₂(-111), with 18.0 F per nm²", "note": "0.8 per nm²; N bonded to the surface's Zr at 2.50 Å, with 1 Zr–F bond of the slab opened; counted from a metastable form of the clean slab; its class is unchecked against measurements", "r²SCAN+rVV10": -1.39, "rev-vdW-DF2": -1.18, "RPBE-D3": -1.07, "HSE06-D3": -1.4, "ωB97M-V": -1.44}, {"member": "hydroxylated monoclinic ZrO₂(-111), with 4.5 bridging OH per nm²", "note": "0.8 per nm²; N bonded to the surface's Zr at 2.46 Å; its class is unchecked against measurements", "r²SCAN+rVV10": -1.37, "rev-vdW-DF2": -1.22, "RPBE-D3": -1.24, "HSE06-D3": -1.4, "ωB97M-V": -1.44}, {"member": "hydroxylated monoclinic ZrO₂(-111), with 2.3 terminal OH, 2.3 bridging OH and 2.3 H₂O per nm²", "note": "0.8 per nm²; N bonded to the surface's Zr at 2.51 Å; its class is unchecked against measurements", "r²SCAN+rVV10": -1.27, "rev-vdW-DF2": -1.1, "RPBE-D3": -1.1, "HSE06-D3": -1.26, "ωB97M-V": -1.3}], "agreement": {"margin": 0.05, "all methods": {"on_each_member's_sign": {"agree": 4, "disagree": 0}, "on_each_pair's_order": {"agree": 4, "disagree": 0, "too_close_to_tell": 2}}, "rev-vdW-DF2 against r²SCAN+rVV10": {"on_each_member's_sign": {"agree": 4, "disagree": 0}, "on_each_pair's_order": {"agree": 5, "disagree": 0, "too_close_to_tell": 1}, "mean_difference": 0.17, "mean_absolute_difference_as_percent_of_the_mean_size": 12.1, "mean_absolute_difference_in_changes_between_members_as_percent_of_their_mean_size": 21.7}, "RPBE-D3 against r²SCAN+rVV10": {"on_each_member's_sign": {"agree": 4, "disagree": 0}, "on_each_pair's_order": {"agree": 4, "disagree": 0, "too_close_to_tell": 2}, "mean_difference": 0.2, "mean_absolute_difference_as_percent_of_the_mean_size": 14.3, "mean_absolute_difference_in_changes_between_members_as_percent_of_their_mean_size": 63.0}, "HSE06-D3 against r²SCAN+rVV10": {"on_each_member's_sign": {"agree": 4, "disagree": 0}, "on_each_pair's_order": {"agree": 5, "disagree": 0, "too_close_to_tell": 1}, "mean_difference": -0.01, "mean_absolute_difference_as_percent_of_the_mean_size": 1.1, "mean_absolute_difference_in_changes_between_members_as_percent_of_their_mean_size": 13.0}, "ωB97M-V against r²SCAN+rVV10": {"on_each_member's_sign": {"agree": 4, "disagree": 0}, "on_each_pair's_order": {"agree": 5, "disagree": 0, "too_close_to_tell": 1}, "mean_difference": -0.0525, "mean_absolute_difference_as_percent_of_the_mean_size": 3.7, "mean_absolute_difference_in_changes_between_members_as_percent_of_their_mean_size": 14.1}}}]}